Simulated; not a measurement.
{"formula": "Hf3TaMn8", "space_group": "P1", "property": "magnetic ground state among collinear orders", "method": {"name": "r²SCAN", "program": "dft", "known_error": "On metals of V to Ni other than oxides and halides in our tests, it told rightly whether a magnet has a net moment or is an antiferromagnet in 82 of 96, made strong magnets' net moments 14% too large on average, and gave moments to 13 of 22 that have no magnetic order. Its competing phases and elements may have used any of our builds. Put on one zero, their energies agreed within 0.13 meV per atom in nine of ten, but about one magnetic run in fifty ended in another state."}, "notes": ["The moments are spins alone, and a site's is that within a sphere whose radius is about 0.4 of its atom's shortest bond.", "A label such as Hf1 counts that element's sites, in the structure's order.", "The values with spin–orbit coupling rest on a further run, with no atom moved and the spins started along c. All the others leave it out.", "Plain r²SCAN's moments in the antiferromagnetic metals that we tested were about right where the measured ones are large, but 1 to 2 μB too high where those are about 2 μB or less. Plain r²SCAN also gives moments, small or large, to many metals that have no magnetic order.", "r²SCAN's large moments on Mn made several metals' volumes over 5% too large in our tests."], "caution": "Some of these results are doubtful; see the notes after them.", "values": {"magnetic_order": "antiferromagnetic", "kind_of_order_is_decided_in_this_method": true, "net_moment_μB_per_formula_unit": 0.0, "site_moments_μB": {"Hf1": [0.03, -0.03], "Hf2": [0.06, -0.06], "Hf3": [0.09, -0.09], "Ta": [0.18, -0.18], "Mn4": [2.98, -2.98], "Mn8": [3.07, -3.07], "Mn3": [3.0, -3.0], "Mn2": [3.0, -3.0], "Mn7": [3.0, -3.0], "Mn5": [3.02, -3.02], "Mn6": [3.04, -3.04], "Mn1": [3.04, -3.04]}, "with_spin_orbit": {"sizes_of_spin_moments_μB": {"Ta": 0.17, "Mn": 3.02}}, "without_it_on_the_same_k_points": {"sizes_of_spin_moments_μB": {"Ta": 0.18, "Mn": 3.02}}, "list_of_orders": [{"order": "spins opposed in 2/3 of the Mn–Mn pairs at 2.51 Å, 2/3 at 2.54 Å, half at 4.36 Å, 1/3 at 4.40 Å and 2/3 at 4.44 Å (0.1 μB on Ta)", "energy_meV_per_magnetic_atom": -134}, {"order": "spins opposed in 2/3 of the Mn–Mn pairs at 2.51 Å, 61% at 2.54 Å, 2/3 of the Mn–Ta pairs at 2.96 Å, half of the Mn–Mn pairs at 4.36 Å, 53% at 4.40 Å and 1/3 at 4.44 Å (0.5 μB on Ta)", "energy_meV_per_magnetic_atom": -129}, {"order": "spins opposed in 2/3 of the Mn–Mn pairs at 2.51 Å, 2/3 at 2.54 Å, half at 4.36 Å, 2/3 at 4.40 Å and 1/3 at 4.44 Å (no moment on Ta)", "energy_meV_per_magnetic_atom": -124}, {"order": "spins opposed in all of the Mn–Mn pairs at 2.51 Å, 1/3 at 2.54 Å, 3/4 of the Mn–Ta pairs at 2.96 Å, half of the Mn–Mn pairs at 4.36 Å, 3/5 at 4.40 Å and none at 4.44 Å (0.6 μB on Ta)", "energy_meV_per_magnetic_atom": -110}, {"order": "Mn opposed to Ta (spins opposed in none of the Mn–Mn pairs at 2.51 Å, none at 2.54 Å, all of the Mn–Ta pairs at 2.96 Å, none of the Mn–Mn pairs at 4.36 Å, none at 4.40 Å and none at 4.44 Å) (1.1 μB on Ta)", "energy_meV_per_magnetic_atom": 0}]}, "structure": {"cell": {"a": 5.08, "b": 5.088, "c": 8.75, "alpha": 74.18, "beta": 73.13, "gamma": 60.17}, "sites": [["Hf", "1a", 0, 0, 0], ["Hf", "1a", 0.132, 0.1095, 0.6226], ["Hf", "1a", 0.5319, 0.5015, 0.4935], ["Ta", "1a", 0.6709, 0.6075, 0.1222], ["Mn", "1a", 0.0717, 0.5488, 0.8117], ["Mn", "1a", 0.0924, 0.5565, 0.3074], ["Mn", "1a", 0.1023, 0.044, 0.3049], ["Mn", "1a", 0.3311, 0.3087, 0.0606], ["Mn", "1a", 0.564, 0.5659, 0.8137], ["Mn", "1a", 0.5664, 0.0542, 0.8133], ["Mn", "1a", 0.589, 0.0682, 0.3082], ["Mn", "1a", 0.8318, 0.8051, 0.5595]], "relaxed_in": "r²SCAN", "starting_structure": "a guess, made by putting other elements into a structure that a learned potential had relaxed, and scaling its cell"}, "ground_state": {"method": "r²SCAN", "program": "dft", "energy_above_hull_meV_per_atom": 27}, "notes_on_the_results": {"notes": ["By their coarse meshes of k-points, the list's energies can be several meV off.", "The crystal's relaxation began in space group R3m with 12 atoms in the primitive cell, and didn't keep that symmetry.", "Spins are opposed in all of the Mn2–Mn4 pairs at 2.48 Å and in all of the Mn5–Mn6 pairs at 2.49 Å.", "This is the lowest state found from 72 collinear starts. The list's distances and energies, per Mn, are from rougher runs with fewer k-points, on one structure close to the final one. The order that ends lowest has 2/3 of Mn–Mn at 2.51 Å, 2/3 at 2.54 Å, half of Mn–Ta at 2.96 Å, half of Mn–Mn at 4.36 Å, 1/3 at 4.40 Å and 2/3 at 4.44 Å opposed. With the two compared states relaxed and with the full k-points, this state lies 147 meV per Mn below the state whose large Mn spins are parallel. The list leaves out further states, from −108 up.", "In the relaxed state with parallel spins, an ion's moment is under half of its size here, so that difference isn't a coupling of the spins."]}}